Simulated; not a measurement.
{"material": "P6₃/mmc Hf(0001) on C2/c Nb₂O₅(100)", "family": "metals on semiconductors and insulators", "design": {"substrate": "Nb2O5", "film": "Hf", "fit": 1}, "method": "One abrupt interface between two stoichiometric slabs in vacuum, at 0 K, with the film strained to the substrate. Indices are on the axes of each space group's standard setting. Each crystal was relaxed beforehand in r²SCAN+rVV10 in VASP. The learned potential PET-MAD ranked its faces and endings, and with D3 chose the arrangement, and but for magnetic metals and some other magnets set the film's thinning and inner displacements and each slab's far face, which DFT holds as they are. r²SCAN+rVV10 in our DFT code (PAW, 480 eV, dipole correction) relaxed up to 6 Å on each side of the interface, and the same atoms of each slab alone, for up to three pairs of endings. The values are those of the pair with the highest work of separation less the cost of its two cuts, which is the potential's less what the bare slabs gain in DFT. Band edges are those of the unstrained bulk crystals in HSE06, plus any spin–orbit shift from r²SCAN in VASP, lined up by the atoms' potentials in each slab's middle, and followed to the interface along any field there.", "check_against_measurements": {"summary": "The barriers were compared with published measurements on 249 pairs, whatever face was measured and with a pair's two barriers related by its measured gap, and were 0.45 eV off for electrons and 0.53 for holes (root mean square), with the largest misses on wide gaps. Their differences between two substrates under one metal beat predicting none, though for electrons only narrowly without the gaps of over 5 eV, but those between two metals on one substrate didn't: they were 0.44 eV off against 0.38, though 70% of those measured at 0.2 eV or more had the right sign. The works were compared with those of 62 pairs, mostly from liquid drops on ceramics or glass and then raised by 28% (the median by which the solid metals' calculated surface energies exceed their liquids' measured surface tensions), and were 0.76 J/m² too high on average, most of all on nitrides, SiC and diamond, and their differences were worse than predicting none (1.04 against 0.54 J/m²). The dipole is unchecked. Where two metals' barriers were calculated to differ by 0.65 eV or more, the measured difference was typically a third of that, so a ranking of metals is the calculation's, and may not hold in real contacts. The 25 electron barriers that were calculated at 0.6 eV or less, with 1.5 eV or more for holes, were 0.5 eV too low on average. About a fifth of the library was added after this comparison: most of its magnets, ordered alloys and semimetals, every crystal of over 24 atoms, and those with Pr, Nd or a noble gas. Eleven electron barriers with those metals, seven of them Cr's, were then 0.77 eV off, or 0.43 without Cr on BN, which was 2.2 eV too low. Three more were stopped unfinished.", "properties": {"electron barrier": {"bar": "missed, with an error in a change of substrate of 0.63 eV, against a bar of 0.40 and 1.31 for predicting no change", "least_change_taken_as_resolved": "0.65 eV"}, "hole barrier": {"bar": "missed, with an error in a change of substrate of 0.80 eV, against a bar of 0.40 and 1.71 for predicting no change", "least_change_taken_as_resolved": "0.8 eV"}}, "failed": {"a barrier's change between two metals on one substrate": "an error of 0.44 eV, against a bar of 0.40 and 0.38 for predicting no change", "work of separation": "an error in a change of 1.04 J/m², against a bar of 0.45 and 0.54 for predicting no change"}}, "known_limit": "Against measurements of liquid metals on crystals with a gap, this method's works of separation did worse than predicting no change. They are those of ideal, clean faces, and can be many times the measured ones, above all on diamond, SiC and nitrides. Our DFT code often warns that a k-mesh, which is shifted off Γ, lacks the crystal's symmetry. For 107 bulk crystals with that warning, the HSE06 gaps were within 0.1 eV of VASP's. Its effect on the slabs is untested.", "warnings": ["Nothing tests how far the two crystals would react in time, or whether this interface could be grown. Other faces, endings or oxygen contents can give very different values."], "caution": "Some of these results are doubtful; see the notes after them.", "substrate": {"formula": "Nb2O5", "space_group": "C2/c", "lattice_lengths_A": [12.77, 4.868, 5.545], "face": "(100)", "cells_in_the_ending": 1, "outer_planes_before_relaxing": "O₂, Nb₂ at 0.8 Å, O₂ at 1.2 Å, O₂ at 2.5 Å", "on_the_relaxed_bare_face": "each element's outermost atom lies at a depth of 0.0 Å for O and 0.8 Å for Nb", "hse06_gap_eV": 4.11, "r2scan_rvv10_gap_without_spin_orbit_coupling_eV": 3.09, "spin_orbit_coupling_included": true, "bare_ionisation_energy_eV": 8.77, "bare_electron_affinity_eV": 4.67}, "film": {"formula": "Hf", "space_group": "P6_3/mmc", "lattice_lengths_A": [3.183, 3.183, 5.022], "face": "(0001)", "cells_in_the_ending": 1, "outer_planes_before_relaxing": "Hf, Hf at 2.5 Å", "note": "The lattice lengths are the unstrained crystal's, and the bare levels the strained film's.", "bare_work_function_eV": 4.56}, "fit": "6 cells of Hf(0001) on 2 of Nb₂O₅(100), with [1-100] along [001], in 54.0 Å² and 114 atoms; the film is strained by +2.0% and +0.6% in the plane and −0.4% along its normal", "values": {"electron_barrier_eV": 0.54, "hole_barrier_eV": 3.57, "work_of_separation_J_per_m2": 4.76, "shortest_distance_across_A": 2.0, "interface_dipole_eV": -0.64}, "standard_errors": {}, "definitions": {"electron_barrier_eV": "The substrate's conduction edge less the Fermi level.", "hole_barrier_eV": "The Fermi level less the substrate's valence edge.", "work_of_separation_J_per_m2": "The energy to part the interface into two relaxed slabs, with the film still strained.", "shortest_distance_across_A": "The shortest distance between an atom of the substrate and one of the film.", "interface_dipole_eV": "How far joining raises the film's levels against the substrate's, from where a common vacuum level puts them."}, "search": ["the learned potential PET-MAD, with D3's dispersion, relaxed 32 placings, and has a work of separation of 4.86 J/m² for this one", "Nb₂O₅ ends, before relaxing and in one cell of its face, in O₂, Nb₂ at 0.8 Å, O₂ at 1.2 Å, O₂ at 2.5 Å", "Hf ends, before relaxing and in one cell of its face, in Hf, Hf at 2.5 Å"], "other_endings": [], "bonding": "shortest distance across 2.00 Å (Hf–O, the film's atom first); contacts within 1.17 times their covalent radii and 0.7 Å of both atoms' shortest: Hf–O 29.6 per nm² at 2.00–2.63 Å", "structure": {"cell_A": [[0.0, 5.545, 0.0], [-9.736, 0.0, 0.0], [0.0, 0.0, 43.2]], "symbols": "O O Nb Nb O O O O O O Nb Nb O O O O Nb Nb O O O O O O Nb Nb O O O O Nb Nb O O O O O O Nb Nb O O O O Nb Nb O O O O O O Nb Nb O O O O Nb Nb O O O O O O Nb Nb O O O O Nb Nb O O O O O O Nb Nb O O Hf Hf Hf Hf Hf Hf Hf Hf Hf Hf Hf Hf Hf Hf Hf Hf Hf Hf Hf Hf Hf Hf Hf Hf Hf Hf Hf Hf Hf Hf", "substrate_atoms": 84, "positions_from_the_learned_potential_A": [[-4.73, 5.12, 7.35], [-0.14, 2.35, 7.34], [-3.79, 3.54, 8.14], [-1.09, 0.77, 8.14], [-2.54, 2.12, 8.13], [-2.33, 4.9, 8.13], [-0.51, 0.87, 9.94], [-4.36, 3.64, 9.94], [-2.15, 2.78, 11.27], [-2.72, 0.01, 11.27], [-1.18, 1.32, 11.67], [-3.68, 4.09, 11.67], [-0.35, 4.97, 12.48], [-4.52, 2.2, 12.48], [-2.08, 1.14, 13.57], [-2.79, 3.91, 13.57], [-1.26, 4.81, 14.39], [-3.61, 2.03, 14.39], [-0.28, 3.34, 14.77], [-4.59, 0.57, 14.77], [-2.92, 2.5, 16.11], [-1.95, 5.27, 16.11], [-4.59, 4.43, 17.45], [-0.28, 1.66, 17.45], [-3.61, 2.97, 17.83], [-1.26, 0.19, 17.83], [-2.79, 1.09, 18.64], [-2.08, 3.86, 18.64], [-4.49, 2.76, 19.73], [-0.38, 5.54, 19.73], [-3.75, 1.04, 20.53], [-1.11, 3.82, 20.53], [-2.52, 5.28, 21.28], [-2.35, 2.51, 21.27], [-9.71, 3.73, 22.31], [-4.89, 0.96, 22.31], [-2.46, 1.03, 23.9], [-2.4, 3.8, 23.91], [-1.28, 5.15, 22.87], [-3.58, 2.38, 22.88], [-9.58, 2.5, 24.79], [-5.01, 5.27, 24.8], [-9.59, 5.12, 7.35], [-5.01, 2.35, 7.34], [-8.66, 3.54, 8.14], [-5.95, 0.77, 8.14], [-7.41, 2.12, 8.13], [-7.2, 4.9, 8.13], [-5.38, 0.87, 9.94], [-9.22, 3.64, 9.94], [-7.02, 2.78, 11.27], [-7.58, 0.01, 11.27], [-6.05, 1.32, 11.67], [-8.55, 4.09, 11.67], [-5.22, 4.97, 12.48], [-9.38, 2.2, 12.48], [-6.95, 1.14, 13.57], [-7.65, 3.91, 13.57], [-6.13, 4.81, 14.39], [-8.48, 2.03, 14.39], [-5.14, 3.34, 14.77], [-9.46, 0.57, 14.77], [-7.79, 2.5, 16.11], [-6.82, 5.27, 16.11], [-9.46, 4.43, 17.45], [-5.14, 1.66, 17.45], [-8.48, 2.97, 17.83], [-6.13, 0.19, 17.83], [-7.65, 1.09, 18.64], [-6.95, 3.86, 18.64], [-9.37, 2.76, 19.73], [-5.24, 5.54, 19.73], [-8.62, 1.04, 20.52], [-5.98, 3.82, 20.52], [-7.4, 5.28, 21.26], [-7.21, 2.51, 21.26], [-4.86, 3.74, 22.32], [-0.01, 0.96, 22.32], [-7.34, 1.05, 23.92], [-7.26, 3.82, 23.91], [-6.17, 5.14, 22.87], [-8.43, 2.36, 22.87], [-4.75, 2.29, 24.82], [-0.11, 5.06, 24.82], [-6.49, 1.07, 35.86], [-4.86, 0.16, 33.45], [-6.48, 1.06, 30.9], [-4.88, 0.39, 28.43], [-6.36, 1.11, 25.73], [-9.73, 1.07, 35.86], [-8.11, 0.16, 33.45], [-9.73, 1.06, 30.9], [-7.87, 0.05, 28.29], [-0.03, 1.03, 26.21], [-8.11, 3.84, 35.86], [-6.48, 2.93, 33.45], [-8.11, 3.83, 30.9], [-6.72, 2.83, 28.28], [-8.24, 3.89, 25.72], [-3.24, 1.07, 35.86], [-1.61, 0.16, 33.45], [-3.24, 1.06, 30.9], [-1.87, 5.52, 28.32], [-3.36, 0.93, 25.74], [-1.62, 3.84, 35.86], [-9.73, 2.93, 33.45], [-1.61, 3.83, 30.9], [-9.72, 3.16, 28.43], [-1.5, 3.7, 25.75], [-4.86, 3.84, 35.86], [-3.24, 2.93, 33.45], [-4.86, 3.83, 30.9], [-2.99, 2.74, 28.33], [-4.82, 3.8, 26.21]], "relaxed_positions_A": [[-4.73, 5.12, 7.35], [-0.14, 2.35, 7.34], [-3.79, 3.54, 8.14], [-1.09, 0.77, 8.14], [-2.54, 2.12, 8.13], [-2.33, 4.9, 8.13], [-0.51, 0.87, 9.94], [-4.36, 3.64, 9.94], [-2.15, 2.78, 11.27], [-2.72, 0.01, 11.27], [-1.18, 1.32, 11.67], [-3.68, 4.09, 11.67], [-0.35, 4.97, 12.48], [-4.52, 2.2, 12.48], [-2.08, 1.14, 13.57], [-2.79, 3.91, 13.57], [-1.26, 4.81, 14.39], [-3.61, 2.03, 14.39], [-0.28, 3.34, 14.77], [-4.59, 0.57, 14.77], [-2.92, 2.5, 16.11], [-1.95, 5.27, 16.11], [-4.59, 4.43, 17.45], [-0.28, 1.66, 17.45], [-3.61, 2.97, 17.83], [-1.26, 0.19, 17.83], [-2.79, 1.09, 18.64], [-2.08, 3.86, 18.64], [-4.47, 2.77, 19.75], [-0.39, 5.55, 19.75], [-3.73, 1.09, 20.52], [-1.14, 3.86, 20.52], [-2.52, 5.4, 21.36], [-2.34, 2.62, 21.36], [-9.68, 3.85, 22.24], [-4.93, 1.08, 22.24], [-2.49, 1.11, 23.91], [-2.37, 3.88, 23.91], [-1.27, 5.19, 22.93], [-3.59, 2.42, 22.93], [-9.46, 2.58, 24.64], [-5.15, 5.35, 24.64], [-9.59, 5.12, 7.35], [-5.01, 2.35, 7.34], [-8.66, 3.54, 8.14], [-5.95, 0.77, 8.14], [-7.41, 2.12, 8.13], [-7.2, 4.9, 8.13], [-5.38, 0.87, 9.94], [-9.22, 3.64, 9.94], [-7.02, 2.78, 11.27], [-7.58, 0.01, 11.27], [-6.05, 1.32, 11.67], [-8.55, 4.09, 11.67], [-5.22, 4.97, 12.48], [-9.38, 2.2, 12.48], [-6.95, 1.14, 13.57], [-7.65, 3.91, 13.57], [-6.13, 4.81, 14.39], [-8.48, 2.03, 14.39], [-5.14, 3.34, 14.77], [-9.46, 0.57, 14.77], [-7.79, 2.5, 16.11], [-6.82, 5.27, 16.11], [-9.46, 4.43, 17.45], [-5.14, 1.66, 17.45], [-8.48, 2.97, 17.83], [-6.13, 0.19, 17.83], [-7.65, 1.09, 18.64], [-6.95, 3.86, 18.64], [-9.42, 2.74, 19.71], [-5.19, 5.51, 19.71], [-8.6, 1.08, 20.56], [-6.0, 3.86, 20.56], [-7.44, 5.19, 21.07], [-7.16, 2.42, 21.07], [-4.9, 3.82, 22.33], [0.03, 1.05, 22.33], [-7.2, 1.31, 23.88], [-7.4, 4.08, 23.88], [-6.22, 5.26, 22.86], [-8.38, 2.49, 22.86], [-4.72, 2.34, 24.8], [-0.15, 5.12, 24.8], [-6.49, 1.22, 35.85], [-4.87, 0.31, 33.44], [-6.49, 1.21, 30.89], [-4.89, 0.38, 28.42], [-6.34, 1.2, 25.81], [-9.74, 1.22, 35.85], [-8.11, 0.31, 33.44], [-9.73, 1.21, 30.89], [-8.05, 0.28, 28.34], [-0.04, 1.19, 26.04], [-8.12, 3.99, 35.85], [-6.49, 3.08, 33.44], [-8.11, 3.98, 30.89], [-6.56, 3.05, 28.34], [-8.26, 3.97, 25.81], [-3.25, 1.22, 35.85], [-1.62, 0.31, 33.44], [-3.24, 1.21, 30.89], [-1.67, 5.79, 28.4], [-3.29, 1.16, 25.91], [-1.62, 3.99, 35.85], [-9.74, 3.08, 33.44], [-1.62, 3.98, 30.89], [-9.72, 3.15, 28.42], [-1.57, 3.93, 25.91], [-4.87, 3.99, 35.85], [-3.24, 3.08, 33.44], [-4.87, 3.98, 30.89], [-3.2, 3.02, 28.4], [-4.83, 3.96, 26.04]], "largest_force_eV_per_A": 0.058}, "notes_on_the_results": {"warnings": ["Alone, the slab of Nb₂O₅ has states deep in its gap, as a face that isn't fully reconstructed does. Its bare levels, the dipole and the work may therefore be far from a real surface's, and so may the line-up where the crystals hardly bond.", "The joined cell has rearranged, moving an atom of Nb in Nb₂O₅ by 1.3 Å, and another search could end elsewhere.", "The crystals have begun to react or mix, and the values include that. These atoms have lost at least half of their shortest bonds to their own crystal, and are bonded to the other: 4 O of Nb₂O₅ (from Nb to Hf)."]}, "run_times": ["structure search with the learned potential PET-MAD and D3 (114 atoms): 370 s on 16 vCPUs (AMD EPYC).", "r²SCAN+rVV10 potentials and edges of a bulk crystal in our DFT code (14 atoms): 8 s on 16 vCPUs (Intel Xeon).", "HSE06 band edges of a bulk crystal in our DFT code (14 atoms): 19 s on 16 vCPUs (Intel Xeon).", "r²SCAN+rVV10 relaxation of a slab in our DFT code, 3 runs (30 to 114 atoms): 65 to 544 s each on 16 vCPUs (AMD EPYC).", "r²SCAN+rVV10 single point of a slab in our DFT code, 3 runs (30 to 114 atoms): 58 to 287 s each on 16 vCPUs (AMD EPYC, Intel Xeon)."]}